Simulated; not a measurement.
{"formula": "YNb3(PO4)6", "space_group": "R3", "property": "infrared spectrum", "method": {"name": "r²SCAN, from the harmonic vibrations at Γ and the Born charges", "program": "dft", "known_error": "In our tests of r²SCAN on 200 measured infrared and Raman lines of 41 crystals, half of the frequencies were within 1.6% and nine in ten within 7%, soft ones worst, but no intensity was compared with a measurement."}, "notes": ["By symmetry, the optical modes are 33A + 33E, seen in both Raman and infrared spectra.", "Only a few kinds of bond are examined in naming a mode's motion, so it may also stretch others.", "The lines are at their harmonic, transverse frequencies. Stability away from Γ wasn't calculated. Intensities are areas, averaged over directions and for a mole of the formula as it's written. A relative one has the largest as 100. Brackets give the direction of the field that is absorbed. Only the main shares of the kinetic energy are given.", "The remaining notes are on the crystal's structure and ground state.", "In a wide-gap oxide of Ti, V, Nb, Ta, Mo or W, the gap in r²SCAN is typically 0 to 15% below the measured edge of absorption, by our tests."], "values": {"infrared_active_lines": 66, "strongest_line_cm-1": 918, "its_intensity_km_per_mol": 10665, "total_intensity_km_per_mol": 52818, "highest_polar_longitudinal_frequency_cm-1": 1285, "lines": [{"frequency_cm-1": 66, "symmetry": "E (⊥ c)", "relative_intensity": 0, "raman_active": true, "kinetic_energy": "O 88%", "motion": "turns PO₄ groups"}, {"frequency_cm-1": 103, "symmetry": "A (∥ c)", "relative_intensity": 0, "raman_active": true, "kinetic_energy": "O 88%", "motion": "turns PO₄ groups"}, {"frequency_cm-1": 108, "symmetry": "E (⊥ c)", "relative_intensity": 0, "raman_active": true, "kinetic_energy": "O 82%, P 15%"}, {"frequency_cm-1": 113, "symmetry": "A (∥ c)", "relative_intensity": 0, "raman_active": true, "kinetic_energy": "O 56%, Y 24%"}, {"frequency_cm-1": 122, "symmetry": "E (⊥ c)", "relative_intensity": 0, "raman_active": true, "kinetic_energy": "O 54%, Y 17%, Nb 17%"}, {"frequency_cm-1": 122, "symmetry": "A (∥ c)", "relative_intensity": 0, "raman_active": true, "kinetic_energy": "O 67%, P 19%"}, {"frequency_cm-1": 135, "symmetry": "A (∥ c)", "relative_intensity": 0, "raman_active": true, "kinetic_energy": "O 43%, Nb 37%, P 18%"}, {"frequency_cm-1": 136, "symmetry": "E (⊥ c)", "relative_intensity": 0, "raman_active": true, "kinetic_energy": "O 75%"}, {"frequency_cm-1": 148, "symmetry": "E (⊥ c)", "relative_intensity": 0, "raman_active": true, "kinetic_energy": "O 53%, Nb 30%, P 16%"}, {"frequency_cm-1": 162, "symmetry": "A (∥ c)", "relative_intensity": 0, "raman_active": true, "kinetic_energy": "O 76%, P 15%"}, {"frequency_cm-1": 169, "symmetry": "E (⊥ c)", "relative_intensity": 0, "raman_active": true, "kinetic_energy": "O 46%, Nb 19%, Y 18%"}, {"frequency_cm-1": 177, "symmetry": "A (∥ c)", "relative_intensity": 2, "raman_active": true, "kinetic_energy": "O 67%, Nb 16%, P 16%"}, {"frequency_cm-1": 185, "symmetry": "A (∥ c)", "relative_intensity": 0, "raman_active": true, "kinetic_energy": "O 82%", "motion": "turns PO₄ groups"}, {"frequency_cm-1": 199, "symmetry": "E (⊥ c)", "relative_intensity": 4, "raman_active": true, "kinetic_energy": "O 73%, Nb 19%"}, {"frequency_cm-1": 212, "symmetry": "E (⊥ c)", "relative_intensity": 2, "raman_active": true, "kinetic_energy": "O 74%"}, {"frequency_cm-1": 219, "symmetry": "A (∥ c)", "relative_intensity": 0, "raman_active": true, "kinetic_energy": "O 82%"}, {"frequency_cm-1": 234, "symmetry": "A (∥ c)", "relative_intensity": 2, "raman_active": true, "kinetic_energy": "O 63%, Nb 16%, Y 16%"}, {"frequency_cm-1": 235, "symmetry": "E (⊥ c)", "relative_intensity": 0, "raman_active": true, "kinetic_energy": "O 66%, Nb 22%"}, {"frequency_cm-1": 254, "symmetry": "A (∥ c)", "relative_intensity": 0, "raman_active": true, "kinetic_energy": "O 54%, Nb 33%"}, {"frequency_cm-1": 272, "symmetry": "E (⊥ c)", "relative_intensity": 6, "raman_active": true, "kinetic_energy": "O 65%, Nb 19%"}, {"frequency_cm-1": 281, "symmetry": "A (∥ c)", "relative_intensity": 20, "raman_active": true, "kinetic_energy": "O 65%, Nb 28%"}, {"frequency_cm-1": 285, "symmetry": "E (⊥ c)", "relative_intensity": 9, "raman_active": true, "kinetic_energy": "O 80%"}, {"frequency_cm-1": 289, "symmetry": "E (⊥ c)", "relative_intensity": 20, "raman_active": true, "kinetic_energy": "O 71%"}, {"frequency_cm-1": 292, "symmetry": "A (∥ c)", "relative_intensity": 3, "raman_active": true, "kinetic_energy": "O 68%"}, {"frequency_cm-1": 308, "symmetry": "E (⊥ c)", "relative_intensity": 2, "raman_active": true, "kinetic_energy": "O 83%"}, {"frequency_cm-1": 317, "symmetry": "A (∥ c)", "relative_intensity": 3, "raman_active": true, "kinetic_energy": "O 80%, Nb 15%"}, {"frequency_cm-1": 323, "symmetry": "E (⊥ c)", "relative_intensity": 47, "raman_active": true, "kinetic_energy": "O 69%, Nb 27%"}, {"frequency_cm-1": 330, "symmetry": "A (∥ c)", "relative_intensity": 13, "raman_active": true, "kinetic_energy": "O 77%, Nb 18%"}, {"frequency_cm-1": 349, "symmetry": "E (⊥ c)", "relative_intensity": 0, "raman_active": true, "kinetic_energy": "O 75%, Nb 17%"}, {"frequency_cm-1": 363, "symmetry": "A (∥ c)", "relative_intensity": 0, "raman_active": true, "kinetic_energy": "O 85%"}, {"frequency_cm-1": 379, "symmetry": "E (⊥ c)", "relative_intensity": 3, "raman_active": true, "kinetic_energy": "O 95%", "motion": "bends PO₄ groups"}, {"frequency_cm-1": 403, "symmetry": "E (⊥ c)", "relative_intensity": 0, "raman_active": true, "kinetic_energy": "O 96%", "motion": "bends PO₄ groups"}, {"frequency_cm-1": 416, "symmetry": "E (⊥ c)", "relative_intensity": 1, "raman_active": true, "kinetic_energy": "O 91%", "motion": "bends PO₄ groups"}, {"frequency_cm-1": 416, "symmetry": "A (∥ c)", "relative_intensity": 0, "raman_active": true, "kinetic_energy": "O 97%", "motion": "bends PO₄ groups"}, {"frequency_cm-1": 428, "symmetry": "A (∥ c)", "relative_intensity": 0, "raman_active": true, "kinetic_energy": "O 96%", "motion": "bends PO₄ groups"}, {"frequency_cm-1": 431, "symmetry": "E (⊥ c)", "relative_intensity": 0, "raman_active": true, "kinetic_energy": "O 95%", "motion": "bends PO₄ groups"}, {"frequency_cm-1": 441, "symmetry": "A (∥ c)", "relative_intensity": 0, "raman_active": true, "kinetic_energy": "O 87%", "motion": "bends PO₄ groups"}, {"frequency_cm-1": 456, "symmetry": "A (∥ c)", "relative_intensity": 1, "raman_active": true, "kinetic_energy": "O 88%", "motion": "bends PO₄ groups"}, {"frequency_cm-1": 544, "symmetry": "E (⊥ c)", "relative_intensity": 1, "raman_active": true, "kinetic_energy": "O 58%, P 40%", "motion": "bends PO₄ groups"}, {"frequency_cm-1": 554, "symmetry": "A (∥ c)", "relative_intensity": 0, "raman_active": true, "kinetic_energy": "O 55%, P 40%", "motion": "bends PO₄ groups"}, {"frequency_cm-1": 558, "symmetry": "A (∥ c)", "relative_intensity": 0, "raman_active": true, "kinetic_energy": "O 61%, P 36%", "motion": "bends PO₄ groups"}, {"frequency_cm-1": 561, "symmetry": "E (⊥ c)", "relative_intensity": 0, "raman_active": true, "kinetic_energy": "O 53%, P 45%", "motion": "bends PO₄ groups"}, {"frequency_cm-1": 578, "symmetry": "E (⊥ c)", "relative_intensity": 3, "raman_active": true, "kinetic_energy": "O 60%, P 35%", "motion": "bends PO₄ groups"}, {"frequency_cm-1": 587, "symmetry": "A (∥ c)", "relative_intensity": 0, "raman_active": true, "kinetic_energy": "O 58%, P 42%", "motion": "bends PO₄ groups"}, {"frequency_cm-1": 596, "symmetry": "E (⊥ c)", "relative_intensity": 0, "raman_active": true, "kinetic_energy": "O 56%, P 34%", "motion": "bends PO₄ groups"}, {"frequency_cm-1": 603, "symmetry": "A (∥ c)", "relative_intensity": 0, "raman_active": true, "kinetic_energy": "O 56%, P 34%", "motion": "bends PO₄ groups"}, {"frequency_cm-1": 624, "symmetry": "A (∥ c)", "relative_intensity": 6, "raman_active": true, "kinetic_energy": "O 57%, P 42%", "motion": "bends PO₄ groups"}, {"frequency_cm-1": 626, "symmetry": "E (⊥ c)", "relative_intensity": 0, "raman_active": true, "kinetic_energy": "O 58%, P 37%", "motion": "bends PO₄ groups"}, {"frequency_cm-1": 651, "symmetry": "E (⊥ c)", "relative_intensity": 0, "raman_active": true, "kinetic_energy": "O 60%, P 32%", "motion": "bends PO₄ groups"}, {"frequency_cm-1": 661, "symmetry": "A (∥ c)", "relative_intensity": 0, "raman_active": true, "kinetic_energy": "O 62%, P 29%", "motion": "bends PO₄ groups"}, {"frequency_cm-1": 885, "symmetry": "E (⊥ c)", "relative_intensity": 76, "raman_active": true, "kinetic_energy": "O 66%, P 34%", "motion": "stretches P–O antisymmetrically"}, {"frequency_cm-1": 912, "symmetry": "A (∥ c)", "relative_intensity": 72, "raman_active": true, "kinetic_energy": "O 64%, P 36%", "motion": "stretches P–O antisymmetrically"}, {"frequency_cm-1": 918, "symmetry": "E (⊥ c)", "relative_intensity": 100, "raman_active": true, "kinetic_energy": "O 64%, P 35%", "motion": "stretches P–O antisymmetrically"}, {"frequency_cm-1": 932, "symmetry": "A (∥ c)", "relative_intensity": 0, "raman_active": true, "kinetic_energy": "O 63%, P 37%", "motion": "stretches P–O antisymmetrically"}, {"frequency_cm-1": 932, "symmetry": "E (⊥ c)", "relative_intensity": 14, "raman_active": true, "kinetic_energy": "O 69%, P 31%", "motion": "stretches P–O antisymmetrically"}, {"frequency_cm-1": 960, "symmetry": "E (⊥ c)", "relative_intensity": 3, "raman_active": true, "kinetic_energy": "O 69%, P 31%", "motion": "stretches P–O antisymmetrically"}, {"frequency_cm-1": 1031, "symmetry": "E (⊥ c)", "relative_intensity": 2, "raman_active": true, "kinetic_energy": "O 93%", "motion": "stretches P–O"}, {"frequency_cm-1": 1041, "symmetry": "A (∥ c)", "relative_intensity": 7, "raman_active": true, "kinetic_energy": "O 93%", "motion": "stretches P–O"}, {"frequency_cm-1": 1073, "symmetry": "E (⊥ c)", "relative_intensity": 6, "raman_active": true, "kinetic_energy": "O 93%", "motion": "stretches P–O"}, {"frequency_cm-1": 1098, "symmetry": "A (∥ c)", "relative_intensity": 0, "raman_active": true, "kinetic_energy": "O 97%", "motion": "stretches P–O"}, {"frequency_cm-1": 1173, "symmetry": "E (⊥ c)", "relative_intensity": 15, "raman_active": true, "kinetic_energy": "O 65%, P 35%", "motion": "stretches P–O antisymmetrically"}, {"frequency_cm-1": 1178, "symmetry": "A (∥ c)", "relative_intensity": 13, "raman_active": true, "kinetic_energy": "O 64%, P 36%", "motion": "stretches P–O antisymmetrically"}, {"frequency_cm-1": 1182, "symmetry": "E (⊥ c)", "relative_intensity": 22, "raman_active": true, "kinetic_energy": "O 64%, P 35%", "motion": "stretches P–O antisymmetrically"}, {"frequency_cm-1": 1187, "symmetry": "A (∥ c)", "relative_intensity": 0, "raman_active": true, "kinetic_energy": "O 70%, P 30%", "motion": "stretches P–O antisymmetrically"}, {"frequency_cm-1": 1205, "symmetry": "A (∥ c)", "relative_intensity": 7, "raman_active": true, "kinetic_energy": "O 74%, P 26%", "motion": "stretches P–O antisymmetrically"}, {"frequency_cm-1": 1281, "symmetry": "A (∥ c)", "relative_intensity": 0, "raman_active": true, "kinetic_energy": "O 63%, P 37%", "motion": "stretches P–O antisymmetrically"}]}, "structure": {"cell": {"a": 8.778, "c": 22.392}, "sites": [["Y", "3a", 0, 0, -0.0001], ["Nb", "3a", 0, 0, 0.222], ["Nb", "3a", 0, 0, 0.5038], ["Nb", "3a", 0, 0, 0.7222], ["P", "9b", 0.0475, 0.3802, 0.7804], ["P", "9b", 0.0708, 0.6871, 0.2799], ["O", "9b", 0.0126, 0.1974, 0.4593], ["O", "9b", 0.0284, 0.8375, 0.2734], ["O", "9b", 0.0532, 0.2074, 0.7702], ["O", "9b", 0.055, 0.2235, 0.0607], ["O", "9b", 0.1546, 0.7287, 0.6171], ["O", "9b", 0.1587, 0.4705, 0.8367], ["O", "9b", 0.1749, 0.6983, 0.2236], ["O", "9b", 0.1905, 0.7279, 0.3352]], "relaxed_in": "r²SCAN", "starting_structure": "a guess, made by putting other elements into another crystal's structure, and relaxing or resizing it with learned potentials"}, "ground_state": {"method": "r²SCAN", "program": "dft", "energy_above_hull_meV_per_atom": 0, "magnetic_order": "none"}, "notes_on_the_results": {"notes": ["The Born charges, as means over directions and each element's atoms, are 4.28 for Y, 6.95 for Nb, 4.72 for P and −2.23 for O. A line's dipole needn't follow from the mean Born charges, since their principal values run from 3.15 to 6.04 for P and from −5.41 to −0.85 for O."]}, "run_times": {"this_property": ["r²SCAN DFPT Γ-point phonons, permittivity and Born charges with their ground state (34 atoms, 25 k-points, further k-points of its own for the field's response): 4.9 min on 16 vCPUs (Intel Xeon)."]}}